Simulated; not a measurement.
{"formula": "Sc4B3C4", "space_group": "Cmmm", "property": "Bader charges", "method": {"name": "r²SCAN, with Bader's analysis of the density", "program": "our DFT code", "known_error": "In our tests on over 100 crystals, our DFT code's and VASP's mean charges of an element differed by 0.01 e in the median, and by about 0.3 e at most, in perchlorates, where our DFT code's match a calculation with all the electrons."}, "notes": ["Sites are numbered by element in the order of the structure's list, and are given only where an element's atoms differ by 0.05 e or more.", "A Bader charge is not an oxidation state: in a salt it's usually smaller, and in an alloy it also counts how the atoms share the space.", "Our own script averages the atoms' charges, and gives any maximum of the density on a bond between two like atoms of a non-metal or metalloid to those atoms.", "Electrons between the atoms, as in an electride, count as an atom's unless the density has a maximum there."], "structure": {"cell": {"a": 3.254, "b": 22.945, "c": 3.323}, "sites": [["Sc", "4i", 0, 0.1727, 0], ["Sc", "4j", 0, 0.4271, 0.5], ["B", "2a", 0, 0, 0], ["B", "4j", 0, 0.27, 0.5], ["C", "4i", 0, 0.0635, 0], ["C", "4j", 0, 0.335, 0.5]], "relaxed_in": "r²SCAN", "starting_structure": "a guess, made by putting other elements into another crystal's structure, and relaxing or resizing it with learned potentials"}, "values": {"mean_charges_e": {"Sc": 1.76, "B": 0.79, "C": -2.35}, "charges_of_unlike_sites_e": {"B1": 1.63, "B2": 0.37, "C1": -2.41, "C2": -2.29}, "mean_basin_volumes_Å3": {"Sc": 9.5, "B": 7.4, "C": 15.9}}, "ground_state": {"method": "r²SCAN", "program": "our DFT code", "energy_above_hull_meV_per_atom": 24, "magnetic_order": "none"}, "notes_on_the_results": {"notes": ["The remaining notes are on the crystal's structure and ground state.", "The crystal's relaxation began in space group P-1 with 11 atoms in the primitive cell, and ended within 0.03 Å of the higher symmetry of space group Cmmm."]}, "run_times": {"this_property": ["Our DFT code, r²SCAN single point with Bader charges (11 atoms, 720 k-points): 17 s on 16 vCPUs (AMD EPYC)."]}}